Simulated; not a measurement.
{"formula": "Ca2CmTaO6", "space_group": "Pc", "property": "effective masses", "method": {"name": "r²SCAN without spin–orbit coupling or phonons, as the bare bands' conductivity masses, averaged over each edge's carriers at 300 K", "program": "The DFT code and BoltzTraP2 26.3.1"}, "notes": ["A carrier's mass is the harmonic mean over directions.", "The distance to the next band is the least at one k-point, among the states within 0.1 eV of the edge.", "A density-of-states mass is that of one band with both spins which would hold as many carriers.", "The moments are held in their order, which a real crystal may have lost at 300 K. Another order, even of nearly the same energy, can halve or double a heavy mass.", "In reality an actinide's 5f bands are much changed by spin–orbit coupling and by correlation, which are left out, so the figures for any edge that is made of them are only a rough guide.", "Coordinates of k are in the reciprocal axes of the conventional cell.", "The remaining notes are on the crystal's structure and ground state.", "Nearly all the compounds of Cm from which the hull is built are copies of like elements' compounds, so a missing competing phase is likelier than usual.", "In a wide-gap oxide of Ti, V, Nb, Ta, Mo or W, the gap in r²SCAN is typically 0 to 15% below the measured edge of absorption, by our tests.", "With spin–orbit coupling a gap in r²SCAN is usually too narrow, so it needn't be nearer the real one than the gap without.", "r²SCAN can choose the wrong magnetic order, or give one to a crystal that really has none."], "caution": "Some of these results are doubtful; see the notes after them.", "structure": {"cell": {"a": 5.592, "b": 5.879, "c": 9.828, "beta": 124.34}, "sites": [["Ca", "2a", 0, 0.1953, 0], ["Ca", "2a", 0.2295, 0.2463, 0.7463], ["Cm", "2a", 0.4567, 0.3099, 0.4905], ["Ta", "2a", 0.7294, 0.2471, 0.2452], ["O", "2a", 0.0807, 0.0734, 0.3046], ["O", "2a", 0.3904, 0.428, 0.1938], ["O", "2a", 0.4944, 0.0392, 0.6741], ["O", "2a", 0.6207, 0.3049, 0.0179], ["O", "2a", 0.8325, 0.1909, 0.4751], ["O", "2a", 0.9812, 0.4741, 0.8209]], "relaxed_in": "r²SCAN", "starting_structure": "a guess, made by putting other elements into another crystal's structure, with its cell estimated from like compounds, by learned potentials and a fit to DFT's volumes"}, "values": {"electron_mass_mₑ": 2.6, "electron_masses_by_direction_mₑ": {"along b": 2.0, "at 15° from the normal to the bc plane": 2.3, "at 15° from c": 4.7}, "electron_density_of_states_mass_mₑ": 1.5, "effective_density_of_conduction_states_at_300_K_per_cm3": 4.7e+19, "conduction_bottom_at": "Γ", "distance_to_the_next_conduction_band_of_its_spin_eV": 0.12, "distance_to_the_conduction_bottom_of_the_other_spin_eV": 0.42, "hole_mass_mₑ": 17, "hole_masses_by_direction_mₑ": {"at 18° from the normal to the bc plane": 21, "across that direction": 16}, "hole_density_of_states_mass_mₑ": 7.5, "effective_density_of_valence_states_at_300_K_per_cm3": 5.2e+20, "valence_top_at": "zone-boundary point k = (0.5, 0, 0)", "distance_to_the_next_valence_band_of_its_spin_eV": 0.0, "distance_to_the_valence_top_of_the_other_spin_eV": 0.69}, "ground_state": {"method": "r²SCAN", "program": "dft", "energy_above_hull_meV_per_atom": 0, "magnetic_order": "ferromagnetic", "kind_of_order_is_decided_in_this_method": false}, "notes_on_the_results": {"notes": ["The remaining notes are on the crystal's structure and ground state.", "The magnetic order is undecided, since the lowest states are too close to rank with confidence.", "The gap depends on the order: in r²SCAN and on the same k-points, another state, with opposed spins and no net moment, has a gap that is 0.20 eV wider."], "on_the_method": {"known_error": "We have no test on magnets or on bands as narrow as its holes', whose masses depend strongly on the functional, and whose real carriers often hop as small polarons."}}, "run_times": {"this_property": ["r²SCAN single point with band energies, 5 runs (20 atoms, 150 k-points, spin-polarised): from 98 s (bands at 63 k-points) to 5.9 min (bands at 320 k-points) on 16 vCPUs (Intel Xeon), summing to 18 min.", "BoltzTraP2, band interpolation and Boltzmann transport (20 atoms, 16 bands, 417 irreducible k-points): 6 s on 4 vCPUs (AMD EPYC).", "Together these used 4.9 vCPU-hours."]}}